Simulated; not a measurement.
{"formula": "Mg3MnSe4", "space_group": "Pmn2_1", "property": "orbital make-up of the electronic states", "method": {"name": "r²SCAN+rVV10, with Löwdin's projections of the states", "program": "our DFT code", "known_error": "In our tests on 61 crystals, our DFT code and VASP agreed within 0.05 eV on a centre and 1 point on a share nine times in ten, but another choice of orbitals often changes a share by 10 to 60% of itself, and typically moves a centre by 0.1 eV, or by 0.3 for an early metal's d and 0.7 for a metal's p."}, "notes": ["Our DFT code projects the states on free atoms' orbitals, made orthogonal by Löwdin's method, and our own script averages over energy, so counts and shares are approximate.", "A shell's centre is the mean energy of the middle 80% of its filled states, over all its element's atoms, and its marks are the means around their 10% and 90% points. Its count includes its share of the bonds, so a formally empty shell has one too.", "Energies are from the valence-band top, and states are counted down to −12 eV, or −17 for Se 4p. A shell may have gaps between its marks, so its centre is a mean and needn't be a level. Weight in a distant band can pull a mark far out, and the centre too.", "The shares of the highest filled and the lowest empty state are means over any states that are degenerate with them. Those within 0.3 eV can differ, since a flatter band nearby can outweigh that state.", "These states are calculated without spin–orbit coupling, which would split Se 4p.", "The remaining notes are on the crystal's structure and ground state.", "Without a U, the gap in r²SCAN+rVV10 of a compound with moments on an open d shell can be several times too narrow.", "r²SCAN+rVV10 can choose the wrong magnetic order, or give one to a crystal that really has none."], "caution": "Some of these results are doubtful; see the notes after them.", "values": {"filled_shells": {"Mn 3d": {"electrons_per_atom": 5.3, "centre_eV": -2.23, "lower_mark_eV": -3.4, "upper_mark_eV": -0.4}, "Se 4p": {"electrons_per_atom": 5.4, "centre_eV": -1.99, "lower_mark_eV": -3.5, "upper_mark_eV": -0.7}}, "shares_within_0.3_eV_of_the_valence_band_top_percent": {"Se 4p": 71, "Mn 3d": 25, "the rest": 4}, "shares_within_0.3_eV_of_the_conduction_band_bottom_percent": {"Mn 3d": 52, "Se 4p": 3, "the rest": 45}, "shares_of_the_highest_filled_state_percent": {"Se 4p": 75, "Mn 3d": 22, "the rest": 3}, "shares_of_the_lowest_empty_state_percent": {"the rest": 100}}, "structure": {"cell": {"a": 8.386, "b": 7.261, "c": 6.782}, "sites": [["Mg", "2a", 0, 0.1652, 0], ["Mg", "4b", 0.2504, 0.6671, -0.0004], ["Mn", "2a", 0, 0.8327, 0.4993], ["Se", "2a", 0, 0.1633, 0.6207], ["Se", "2a", 0, 0.8322, 0.1249], ["Se", "4b", 0.2483, 0.6678, 0.6204]], "relaxed_in": "r²SCAN+rVV10", "starting_structure": "a guess, made by putting other elements into another crystal's structure, and relaxing or resizing it with learned potentials"}, "ground_state": {"method": "r²SCAN+rVV10", "program": "our DFT code", "energy_above_hull_meV_per_atom": 29, "magnetic_order": "antiferromagnetic"}, "notes_on_the_results": {"notes": ["The rest of the states lies in shells that aren't named, such as most elements' outer s, or in no orbital, as between the atoms. At the conduction-band bottom it is so large that the named shells are a poor description. Most metals' empty p shells aren't projected on, so their neighbours' counts and shares take in part of that weight."]}, "run_times": {"this_property": ["Our DFT code, r²SCAN+rVV10 single point with density of states (32 atoms, 36 k-points, 288-point k-mesh for the density of states, spin-polarised): 6.6 min on 16 vCPUs (AMD EPYC)."]}}